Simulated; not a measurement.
{"material": "Pm-3m TmTl(110) on Pm-3m RbCaF₃(110)", "family": "metals on semiconductors and insulators", "design": {"substrate": "RbCaF3", "film": "TmTl", "fit": 1}, "method": "One abrupt interface between two stoichiometric slabs in vacuum, at 0 K, with the film strained to the substrate. Indices are on the axes of each space group's standard setting. Each crystal was relaxed beforehand in r²SCAN+rVV10 in VASP. The learned potential PET-MAD ranked its faces and endings, and with D3 chose the arrangement, and but for magnetic metals and some other magnets set the film's thinning and inner displacements and each slab's far face, which DFT holds as they are. r²SCAN+rVV10 in our DFT code (PAW, 480 eV, dipole correction) relaxed up to 6 Å on each side of the interface, and the same atoms of each slab alone, for up to three pairs of endings. The values are those of the pair with the highest work of separation less the cost of its two cuts, which is the potential's less what the bare slabs gain in DFT. Band edges are those of the unstrained bulk crystals in HSE06, plus any spin–orbit shift from r²SCAN in VASP, lined up by the atoms' potentials in each slab's middle, and followed to the interface along any field there.", "check_against_measurements": {"summary": "The barriers were compared with published measurements on 249 pairs, whatever face was measured and with a pair's two barriers related by its measured gap, and were 0.45 eV off for electrons and 0.53 for holes (root mean square), with the largest misses on wide gaps. Their differences between two substrates under one metal beat predicting none, though for electrons only narrowly without the gaps of over 5 eV, but those between two metals on one substrate didn't: they were 0.44 eV off against 0.38, though 70% of those measured at 0.2 eV or more had the right sign. The works were compared with those of 62 pairs, mostly from liquid drops on ceramics or glass and then raised by 28% (the median by which the solid metals' calculated surface energies exceed their liquids' measured surface tensions), and were 0.76 J/m² too high on average, most of all on nitrides, SiC and diamond, and their differences were worse than predicting none (1.04 against 0.54 J/m²). The dipole is unchecked. Where two metals' barriers were calculated to differ by 0.65 eV or more, the measured difference was typically a third of that, so a ranking of metals is the calculation's, and may not hold in real contacts. The 25 electron barriers that were calculated at 0.6 eV or less, with 1.5 eV or more for holes, were 0.5 eV too low on average. About a fifth of the library was added after this comparison: most of its magnets, ordered alloys and semimetals, every crystal of over 24 atoms, and those with Pr, Nd or a noble gas. Eleven electron barriers with those metals, seven of them Cr's, were then 0.77 eV off, or 0.43 without Cr on BN, which was 2.2 eV too low. Three more were stopped unfinished.", "properties": {"electron barrier": {"bar": "missed, with an error in a change of substrate of 0.63 eV, against a bar of 0.40 and 1.31 for predicting no change", "least_change_taken_as_resolved": "0.65 eV"}, "hole barrier": {"bar": "missed, with an error in a change of substrate of 0.80 eV, against a bar of 0.40 and 1.71 for predicting no change", "least_change_taken_as_resolved": "0.8 eV"}}, "failed": {"a barrier's change between two metals on one substrate": "an error of 0.44 eV, against a bar of 0.40 and 0.38 for predicting no change", "work of separation": "an error in a change of 1.04 J/m², against a bar of 0.45 and 0.54 for predicting no change"}}, "known_limit": "Against measurements of liquid metals on crystals with a gap, this method's works of separation did worse than predicting no change. They are those of ideal, clean faces, and can be many times the measured ones, above all on diamond, SiC and nitrides. Where our DFT code holds a lanthanide's 4f shell in the core, it uses pslibrary's PAW files with an added f projector. That projector was set by agreement with VASP, so a repeat in VASP isn't wholly independent.", "warnings": ["The 4f electrons of Tm are held in the core, as for a trivalent atom, by pslibrary's PAW files with an added f projector that was set by agreement with VASP.", "Nothing tests how far the two crystals would react in time, or whether this interface could be grown. Other faces, endings or oxygen contents can give very different values."], "caution": "Some of these results are doubtful; see the notes after them.", "substrate": {"formula": "RbCaF3", "space_group": "Pm-3m", "lattice_lengths_A": [4.438, 4.438, 4.438], "face": "(110)", "cells_in_the_ending": 1, "outer_planes_before_relaxing": "F, RbCaF at 1.6 Å (the cut goes through a plane of F₂, and leaves it partly filled, with F)", "on_the_relaxed_bare_face": "each element's outermost atom lies at a depth of 0.0 Å for F, 1.0 Å for Ca and 1.1 Å for Rb", "hse06_gap_eV": 8.72, "r2scan_rvv10_gap_without_spin_orbit_coupling_eV": 7.38, "spin_orbit_coupling_included": true, "bare_ionisation_energy_eV": 9.54, "bare_electron_affinity_eV": 0.83}, "film": {"formula": "TmTl", "space_group": "Pm-3m", "lattice_lengths_A": [3.707, 3.707, 3.707], "face": "(110)", "cells_in_the_ending": 1, "outer_planes_before_relaxing": "TmTl, TmTl at 2.6 Å", "on_the_relaxed_bare_face": "each element's outermost atom lies at a depth of 0.0 Å for Tl and 0.2 Å for Tm", "note": "The lattice lengths are the unstrained crystal's, and the bare levels the strained film's.", "bare_work_function_eV": 3.95}, "fit": "3 cells of TmTl(110) on 2 of RbCaF₃(110), with [1-11] along [1-10], in 55.7 Å² and 90 atoms; the film is strained by −2.3% and −2.3% in the plane and +2.5% along its normal", "values": {"electron_barrier_eV": 1.25, "hole_barrier_eV": 7.47, "work_of_separation_J_per_m2": 1.18, "shortest_distance_across_A": 2.12, "interface_dipole_eV": 1.87}, "standard_errors": {}, "definitions": {"electron_barrier_eV": "The substrate's conduction edge less the Fermi level.", "hole_barrier_eV": "The Fermi level less the substrate's valence edge.", "work_of_separation_J_per_m2": "The energy to part the interface into two relaxed slabs, with the film still strained.", "shortest_distance_across_A": "The shortest distance between an atom of the substrate and one of the film.", "interface_dipole_eV": "How far joining raises the film's levels against the substrate's, from where a common vacuum level puts them."}, "search": ["the learned potential PET-MAD, with D3's dispersion, relaxed 32 placings, and has a work of separation of 1.32 J/m² for this one", "RbCaF₃ ends, before relaxing and in one cell of its face, in F, RbCaF at 1.6 Å (the cut goes through a plane of F₂, and leaves it partly filled, with F)", "TmTl ends, before relaxing and in one cell of its face, in TmTl, TmTl at 2.6 Å", "the potential has no spin, and was given Y in place of Tm"], "other_endings": [], "bonding": "shortest distance across 2.12 Å (Tm–F, the film's atom first); contacts within 1.17 times their covalent radii and 0.7 Å of both atoms' shortest: Tm–F 5.4 per nm² at 2.12–2.26 Å, Tl–Ca 3.6 per nm² at 3.21–3.45 Å, Tl–Rb 3.6 per nm² at 3.62–3.83 Å", "structure": {"cell_A": [[0.0, 6.276, 0.0], [-8.875, 0.0, 0.0], [0.0, 0.0, 44.8]], "symbols": "F Rb Ca F F F Rb Ca F F F Rb Ca F F F Rb Ca F F F Rb Ca F F F Rb Ca F F F Rb Ca F F F Rb Ca F F F Rb Ca F F F Rb Ca F F F Rb Ca F F F Rb Ca F F Tm Tl Tm Tl Tm Tl Tm Tl Tm Tl Tm Tl Tm Tl Tm Tl Tm Tl Tm Tl Tm Tl Tm Tl Tm Tl Tm Tl Tm Tl", "substrate_atoms": 60, "positions_from_the_learned_potential_A": [[-2.22, 1.98, 6.82], [-4.43, 3.1, 7.92], [-2.21, 0.09, 7.84], [-4.43, 6.0, 7.72], [-2.22, 4.56, 9.21], [-2.22, 1.3, 9.65], [-4.44, 6.25, 11.04], [-2.22, 3.12, 10.94], [-4.44, 3.17, 10.96], [-2.22, 1.57, 12.53], [-2.22, 4.71, 12.53], [-4.44, 3.14, 14.1], [-2.22, 0.0, 14.1], [-4.44, 0.0, 14.1], [-2.22, 4.71, 15.67], [-2.22, 1.57, 15.67], [-4.44, 0.0, 17.24], [-2.22, 3.14, 17.24], [-4.44, 3.14, 17.24], [-2.22, 1.57, 18.81], [-2.22, 4.71, 18.81], [-4.45, 3.17, 20.15], [-2.18, 6.25, 20.34], [-4.43, 6.24, 20.43], [-1.94, 4.56, 21.88], [-2.08, 1.42, 22.1], [-4.33, 0.05, 23.14], [-2.28, 3.09, 23.51], [-4.45, 3.18, 23.07], [-2.56, 4.91, 24.69], [-6.65, 1.98, 6.82], [-8.87, 3.1, 7.92], [-6.65, 0.09, 7.84], [-8.87, 6.0, 7.72], [-6.66, 4.56, 9.21], [-6.66, 1.3, 9.65], [-8.87, 6.25, 11.04], [-6.65, 3.12, 10.94], [-8.87, 3.17, 10.96], [-6.66, 1.57, 12.53], [-6.66, 4.71, 12.53], [0.0, 3.14, 14.1], [-6.66, 0.0, 14.1], [0.0, 0.0, 14.1], [-6.66, 4.71, 15.67], [-6.66, 1.57, 15.67], [0.0, 0.0, 17.24], [-6.66, 3.14, 17.24], [0.0, 3.14, 17.24], [-6.66, 1.57, 18.81], [-6.66, 4.71, 18.81], [-8.87, 3.1, 20.16], [-6.68, 0.0, 20.39], [-8.87, 0.12, 20.32], [-6.98, 4.58, 21.87], [-6.77, 1.49, 22.2], [-0.04, 6.17, 23.35], [-6.58, 3.26, 23.6], [-0.01, 2.89, 24.27], [-6.43, 5.47, 24.52], [-0.01, 2.57, 37.9], [-0.01, 5.71, 37.98], [-7.4, 4.66, 35.09], [-1.48, 3.62, 35.13], [-0.01, 2.56, 32.36], [-0.01, 5.7, 32.36], [-7.35, 4.47, 29.67], [-1.48, 3.69, 29.54], [-0.06, 2.52, 26.56], [-0.1, 5.68, 27.15], [-2.96, 4.66, 37.9], [-2.96, 1.52, 37.98], [-1.48, 0.48, 35.09], [-4.44, 5.71, 35.13], [-2.97, 4.66, 32.36], [-2.97, 1.52, 32.36], [-1.51, 0.6, 29.7], [-4.45, 5.71, 29.57], [-2.98, 4.67, 26.81], [-3.11, 1.52, 26.54], [-5.92, 0.48, 37.9], [-5.92, 3.62, 37.98], [-4.44, 2.57, 35.09], [-7.4, 1.53, 35.13], [-5.92, 0.47, 32.36], [-5.92, 3.61, 32.36], [-4.42, 2.54, 29.62], [-7.33, 1.35, 29.39], [-6.07, 6.17, 26.56], [-5.89, 3.01, 26.82]], "relaxed_positions_A": [[-2.22, 1.98, 6.82], [-4.43, 3.1, 7.92], [-2.21, 0.09, 7.84], [-4.43, 6.0, 7.72], [-2.22, 4.56, 9.21], [-2.22, 1.3, 9.65], [-4.44, 6.25, 11.04], [-2.22, 3.12, 10.94], [-4.44, 3.17, 10.96], [-2.22, 1.57, 12.53], [-2.22, 4.71, 12.53], [-4.44, 3.14, 14.1], [-2.22, 0.0, 14.1], [-4.44, 0.0, 14.1], [-2.22, 4.71, 15.67], [-2.22, 1.57, 15.67], [-4.44, 0.0, 17.24], [-2.22, 3.14, 17.24], [-4.44, 3.14, 17.24], [-2.22, 1.57, 18.81], [-2.22, 4.71, 18.81], [-4.47, 3.16, 20.23], [-2.17, 6.25, 20.37], [-4.43, 6.26, 20.34], [-1.93, 4.56, 21.85], [-2.02, 1.47, 22.03], [-4.3, 0.09, 23.14], [-2.28, 3.08, 23.53], [-4.44, 3.17, 22.96], [-2.61, 4.92, 24.64], [-6.65, 1.98, 6.82], [-8.87, 3.1, 7.92], [-6.65, 0.09, 7.84], [-8.87, 6.0, 7.72], [-6.66, 4.56, 9.21], [-6.66, 1.3, 9.65], [-8.87, 6.25, 11.04], [-6.65, 3.12, 10.94], [-8.87, 3.17, 10.96], [-6.66, 1.57, 12.53], [-6.66, 4.71, 12.53], [0.0, 3.14, 14.1], [-6.66, 0.0, 14.1], [0.0, 0.0, 14.1], [-6.66, 4.71, 15.67], [-6.66, 1.57, 15.67], [0.0, 0.0, 17.24], [-6.66, 3.14, 17.24], [0.0, 3.14, 17.24], [-6.66, 1.57, 18.81], [-6.66, 4.71, 18.81], [-8.85, 3.1, 20.27], [-6.69, 0.02, 20.43], [-8.87, 0.09, 20.17], [-6.98, 4.59, 21.86], [-6.81, 1.58, 22.09], [-0.05, 6.19, 23.44], [-6.56, 3.3, 23.64], [-0.0, 2.9, 24.28], [-6.41, 5.55, 24.48], [-0.0, 2.53, 37.66], [0.0, 5.66, 37.75], [-7.4, 4.62, 34.86], [-1.48, 3.57, 34.9], [-0.0, 2.52, 32.12], [-0.0, 5.66, 32.12], [-7.38, 4.48, 29.48], [-1.5, 3.64, 29.41], [-0.06, 2.58, 26.52], [-0.12, 5.74, 27.03], [-2.96, 4.62, 37.66], [-2.96, 1.48, 37.75], [-1.48, 0.43, 34.86], [-4.43, 5.67, 34.9], [-2.96, 4.61, 32.12], [-2.96, 1.47, 32.12], [-1.56, 0.55, 29.5], [-4.48, 5.65, 29.44], [-2.98, 4.67, 26.72], [-3.12, 1.52, 26.49], [-5.92, 0.43, 37.66], [-5.92, 3.57, 37.75], [-4.44, 2.52, 34.86], [-7.39, 1.48, 34.9], [-5.92, 0.43, 32.12], [-5.92, 3.56, 32.12], [-4.43, 2.49, 29.43], [-7.38, 1.36, 29.31], [-6.07, 6.21, 26.49], [-5.89, 3.06, 26.77]], "largest_force_eV_per_A": 0.073}, "notes_on_the_results": {"warnings": ["RbCaF₃'s bare levels, and so the dipole, are those of its partly filled plane, and may be far from a real surface's. So may the line-up, where the crystals hardly bond."]}, "run_times": ["structure search with the learned potential PET-MAD and D3 (90 atoms): 123 s on 16 vCPUs (AMD EPYC).", "r²SCAN+rVV10 potentials and edges of a bulk crystal in our DFT code (5 atoms): 3 s on 16 vCPUs (AMD EPYC).", "HSE06 band edges of a bulk crystal in our DFT code (5 atoms): 7 s on 16 vCPUs (Intel Xeon).", "r²SCAN+rVV10 relaxation of a slab in our DFT code, 3 runs (30 to 90 atoms): 62 to 496 s each on 16 vCPUs (Intel Xeon).", "r²SCAN+rVV10 single point of a slab in our DFT code, 3 runs (30 to 90 atoms): 50 to 161 s each on 16 vCPUs (AMD EPYC, Intel Xeon)."]}